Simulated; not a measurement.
{"formula": "Ti3V2Ga6", "space_group": "Pmmn", "property": "Bader charges", "method": {"name": "r²SCAN, with Bader's analysis of the density", "program": "our DFT code", "known_error": "In our tests on over 100 crystals, our DFT code's and VASP's mean charges of an element differed by 0.01 e in the median, and by about 0.3 e at most, in perchlorates, where our DFT code's match a calculation with all the electrons."}, "notes": ["Sites are numbered by element in the order of the structure's list, and are given only where an element's atoms differ by 0.05 e or more.", "A Bader charge is not an oxidation state: in a salt it's usually smaller, and in an alloy it also counts how the atoms share the space.", "Our own script averages the atoms' charges, and gives any maximum of the density on a bond between two like atoms of a non-metal or metalloid to those atoms.", "Electrons between the atoms, as in an electride, count as an atom's unless the density has a maximum there."], "caution": "The crystal's structure or ground state is in some doubt; see the notes after the results.", "structure": {"origin_choice": 2, "cell": {"a": 5.253, "b": 8.602, "c": 7.526}, "sites": [["Ti", "2a", 0.25, 0.25, 0.2084], ["Ti", "4e", 0.25, 0.5238, 0.653], ["V", "4c", 0, 0, 0], ["Ga", "2a", 0.25, 0.25, 0.8591], ["Ga", "2b", 0.25, 0.75, 0.9173], ["Ga", "4e", 0.25, 0.5503, 0.2863], ["Ga", "4f", 0.008, 0.25, 0.5245]], "relaxed_in": "r²SCAN", "starting_structure": "a guess, made by putting other elements into another crystal's structure, and relaxing or resizing it with learned potentials"}, "values": {"mean_charges_e": {"Ti": 1.21, "V": 0.55, "Ga": -0.79}, "charges_of_unlike_sites_e": {"Ga1": -0.7, "Ga2": -1.01, "Ga3": -0.85, "Ga4": -0.65}, "mean_basin_volumes_Å3": {"Ti": 11.4, "V": 12.4, "Ga": 18.5}}, "ground_state": {"method": "r²SCAN", "program": "our DFT code", "energy_above_hull_meV_per_atom": 3, "magnetic_order": "antiferromagnetic"}, "notes_on_the_results": {"notes": ["The remaining notes are on the crystal's structure and ground state.", "Only some starts reach its moments, and DFT often gives such a metal moments that the real one lacks, so this one's may not be real."]}, "run_times": {"this_property": ["Our DFT code, r²SCAN single point with Bader charges (22 atoms, 280 k-points, spin-polarised): 3.8 min on 16 vCPUs (Intel Xeon)."]}}